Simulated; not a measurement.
{"property": "nucleation of a metal on a surface: a small cluster", "metal": "Ru", "atoms": 3, "substrate": "Si(100)-(2×1), with one H on each dimer atom", "series": ["Ru clusters on Si(100)-(2×1), with one H on each dimer atom, by the number of atoms", "Clusters of 3 atoms on Si(100)-(2×1), with one H on each dimer atom, by the metal", "Clusters of 3 Ru atoms, by the substrate"], "slab": "The slab was cut from the bulk crystal, with 7 atomic layers and an H-capped back. The lowest 2 layers and their H are held. Its cell has 80 atoms. This is the flat monohydride, whereas a wafer that was last cleaned in HF is rougher and richer in H.", "method": "Plane-wave PAW DFT, with a dipole correction, a 2×2 k-mesh shifted off Γ and 0.03 eV of Gaussian smearing, from which the energies are extrapolated to none. r²SCAN+rVV10 (cutoff 510 eV) chose the structures. PBEsol (510 eV) and rev-vdW-DF2 (510 eV) relaxed those again wherever they give a value, with no wider search. All are on r²SCAN+rVV10's lattice. In the DFT code each final energy had a search for lower electronic states with collinear spins, which doesn't try every magnetic order. There is no spin–orbit, zero-point or thermal term, and no vibrations were calculated. The free atom is in each method's lowest state, which needn't be the real atom's.", "search": "The learned potentials PET-MAD-S v1.6.0 and PET-OMat-S v1.0.0 (with D3) and a third one relaxed 594 random, grown and altered starts, some of them as deep as the lone adatom, and any that split or came within 4.3 Å of its periodic image was dropped. r²SCAN+rVV10 at 450 eV on a 1×1 k-mesh shifted off Γ began to relax 16 of their low structures, and went on with 6, of which 3 had the full settings. A potential also chose some of the relaxations' steps, but every structure here ends on DFT's own forces (at most 0.06 eV/Å, or 0.08 in the other relaxed methods). The lone adatom was relaxed from a structure that another search had found.", "definitions": "On the learned potentials most of this metal's clusters break bonds of this surface, so flat and heaped ones aren't compared. The energies are of the lowest structure that was met by relaxing clusters onto the surface, and include any reaction, so the binding against free atoms is only a lower bound. A positive binding is a gain.", "known_errors": "This method missed our own marks against measurements. In r²SCAN+rVV10, dimers' binding on metals had a median error of 47% (0.09 eV; always guessing the measured median gives 34%), too strong in 6 of 14, with the right sign in 10 of 11 changes over 0.1 eV. Lone atoms' binding, nearly all on metals, had a median error of 26% (0.53 eV; always guessing the measured median gives 15%), too strong in 21 of 26, with the right sign in 48 of 62 changes over 0.1 eV. Whether the flat cluster of six is the lower gave the observed wetting in 50 of 59 pairs, and wrongly said 'wets' in 9 and 'does not wet' in 0, while guessing that metals alone are wetted gets 50. No nitride, silica or passivated face was among these. A search of twice the effort from another seed, on 5 random pairs of this sort, ended over 0.1 eV lower for 3 of 10 structures and as much higher for 1 (by at most 0.6 eV, or 4% of that one's binding against free atoms).", "doubts": ["Some of these results are doubtful; see the notes after them."], "energies_eV": {"binding per atom, against lone adatoms": {"r²SCAN+rVV10": 0.4, "PBEsol": 0.56, "rev-vdW-DF2": 0.62}, "energy per atom over the bulk metal": {"r²SCAN+rVV10": 1.27, "PBEsol": 0.92, "rev-vdW-DF2": 1.34}, "binding per atom, against free atoms": {"r²SCAN+rVV10": 5.4, "PBEsol": 6.84, "rev-vdW-DF2": 5.82}}, "agreement_on_the_sign": {"binding per atom, against lone adatoms": "all 3 methods agree"}, "structures_in_r²SCAN+rVV10": {"surface_cell_ang": [[10.87, 0.0], [0.0, 10.87]], "lowest": {"shape": "planar", "raised_atoms": 0, "distances_between_neighbours_ang": [2.75, 2.82], "each_atom's_nearest_in_the_slab_ang": ["Si 2.38, Si 2.39, Si 2.49, Si 2.52, Si 2.52, Si 2.62", "Si 2.37, Si 2.42, Si 2.44, Si 2.45, Si 2.48, Si 2.59", "Si 2.37, Si 2.38, Si 2.39, Si 2.42, Si 2.46, Si 2.59"], "heights_over_the_clean_slab's_highest_atom_but_H_ang": [-3.93, -2.19, -4.09], "largest_move_of_a_slab_atom_but_H_ang": 0.61, "atoms'_Hirshfeld_moments_muB": [0.0, 0.0, 0.0], "moment_of_the_cell_muB": 0.0, "highest_filled_and_lowest_empty_level_on_the_mesh_from_the_vacuum_eV": [-4.46, -4.22], "binding_within_the_cluster_lifted_off_and_frozen_eV": 3.58, "binding_of_that_frozen_cluster_to_the_slab_eV": 12.62, "distance_to_its_periodic_image_ang": 8.5, "atoms_from_its_middle_ang": ["Ru 1.57 1.28 -0.53", "Ru -0.41 0.28 1.21", "Ru -1.15 -1.56 -0.69"], "nearest_slab_atoms_ang": ["Si 1.39 1.53 2.10", "Si -2.80 -2.75 -1.91", "Si 2.81 0.04 1.07", "Si -0.25 0.26 -1.94", "Si -0.16 -2.49 1.27", "Si 2.73 2.80 -1.96", "Si 1.22 -1.18 -0.43", "Si -2.80 0.04 0.86", "Si -0.75 0.76 3.58", "Si -1.46 -1.28 2.79", "Si -1.37 -4.00 -0.45", "Si -1.62 1.49 -0.58", "Si 4.08 1.38 -0.47", "Si -0.20 2.80 0.67", "Si -1.41 -1.29 -3.26", "Si 1.31 1.43 -3.26", "Si 1.29 4.10 -0.64", "Si -4.08 -1.31 -0.57"]}}, "lone_adatom": {"binding_against_the_free_atom_eV": {"r²SCAN+rVV10": 5.01, "PBEsol": 6.28, "rev-vdW-DF2": 5.2}, "in_r²SCAN+rVV10": {"each_atom's_nearest_in_the_slab_ang": ["Si 2.42, Si 2.42, Si 2.42, Si 2.47, Si 2.69, Si 2.70"], "heights_over_the_clean_slab's_highest_atom_but_H_ang": [-3.91], "largest_move_of_a_slab_atom_but_H_ang": 0.13, "atoms'_Hirshfeld_moments_muB": [1.0], "moment_of_the_cell_muB": 2.0, "highest_filled_and_lowest_empty_level_on_the_mesh_from_the_vacuum_eV": [-4.71, -3.94]}}, "free_atom's_unpaired_electrons": {"r²SCAN+rVV10": 4.0, "PBEsol": 4.0, "rev-vdW-DF2": 4.0, "HSE06+D3(BJ)": 4.0}, "bulk_metal_cohesive_energy_eV": {"r²SCAN+rVV10": 6.67, "PBEsol": 7.77, "rev-vdW-DF2": 7.16}, "clean_slab_in_r²SCAN+rVV10": {"band_edges_from_the_vacuum_on_a_2x2_mesh_through_Gamma_eV": [-5.19, -3.77]}, "other_runs": "Those of the lone adatom, the clean slab and the other references are in this pair's record of two atoms, and each smaller cluster's in its own.", "notes_on_the_results": {"doubts": ["The lone adatom lies 3.9 Å below the slab's highest atom but H, and so in the surface or a hollow of it.", "An atom of the lowest cluster of 2 lies 4.0 Å below the slab's highest atom but H, and so in the surface or a hollow of it.", "An atom of the lowest cluster lies 4.1 Å below the slab's highest atom but H, and so in the surface or a hollow of it.", "The cluster that the energies use lies wholly beneath the slab's top layer, so they say nothing of how the metal binds to this surface or wets it.", "On the learned potentials, bonds of the slab parted under 100% of the clusters of four that were let down on it. Such structures are many, so a lower one may well have been missed, for the lone adatom too."]}, "run_times": ["relaxations with a learned potential, and not DFT, 2 runs (83 atoms): 5 to 25 s each on one shared H100.", "search for a cluster's structures on the learned potential PET-MAD-S v1.6.0 (83 atoms): 1,836 s on 8 vCPUs (AMD EPYC).", "search for a cluster's structures on the learned potential PET-OMat-S v1.0.0 (83 atoms): 990 s on 8 vCPUs (AMD EPYC).", "r²SCAN+rVV10 points of a first look at a cluster, in the DFT code, 3 runs (83 atoms): 168 to 481 s each on 8 vCPUs (AMD EPYC, Intel Xeon).", "r²SCAN+rVV10 points of a first look at a cluster (first steps chosen on PET-MAD-S v1.6.0, corrected to them), in the DFT code, 4 runs (83 atoms): 174 to 352 s each on 8 vCPUs (AMD EPYC, Intel Xeon).", "r²SCAN+rVV10 points of a first look at a cluster (first steps chosen on PET-OMat-S v1.0.0, corrected to them), in the DFT code, 2 runs (83 atoms): 368 to 419 s each on 8 vCPUs (AMD EPYC, Intel Xeon).", "r²SCAN+rVV10 points that relax a cluster (first steps chosen on PET-MAD-S v1.6.0, corrected to them), in the DFT code, 2 runs (83 atoms): 63 to 81 s each on 8 vCPUs (AMD EPYC).", "r²SCAN+rVV10 points that relax a cluster (first steps chosen on PET-OMat-S v1.0.0, corrected to them), in the DFT code (83 atoms): 75 s on 8 vCPUs (AMD EPYC).", "r²SCAN+rVV10 points that relax a cluster, with the search for lower states (first steps chosen on PET-MAD-S v1.6.0, corrected to them), in the DFT code (83 atoms): 200 s on 16 vCPUs (AMD EPYC).", "r²SCAN+rVV10 points that relax a cluster, with the search for lower states (first steps chosen on PET-OMat-S v1.0.0, corrected to them), in the DFT code (83 atoms): 429 s on 16 vCPUs (Intel Xeon).", "search for a cluster's structures at the lone adatom's depth, on the learned potential PET-MAD-S v1.6.0, 2 runs (83 atoms): 75 to 154 s each on 16 vCPUs (AMD EPYC, Intel Xeon).", "search for a cluster's structures at the lone adatom's depth, on the learned potential PET-OMat-S v1.0.0, 2 runs (83 atoms): 108 to 120 s each on 16 vCPUs (AMD EPYC).", "r²SCAN+rVV10 points of a first look at a cluster (first steps chosen on PET-MAD-S v1.6.0, corrected to them), in the DFT code, 3 runs (83 atoms): 20 to 52 s each on one H100.", "r²SCAN+rVV10 points of a first look at a cluster (first steps chosen on PET-OMat-S v1.0.0, corrected to them), in the DFT code, 4 runs (83 atoms): 19 to 34 s each on one H100.", "r²SCAN+rVV10 points that relax a cluster (first steps chosen on PET-MAD-S v1.6.0, corrected to them), in the DFT code, 3 runs (83 atoms): 16 to 24 s each on one H100.", "r²SCAN+rVV10 points that relax a cluster, with the search for lower states (first steps chosen on PET-MAD-S v1.6.0, corrected to them), in the DFT code (83 atoms): 32 s on one H100.", "PBEsol points that relax a cluster, with the search for lower states (first steps chosen on PET-MAD-S v1.6.0, corrected to them), in the DFT code (83 atoms): 24 s on one H100.", "rev-vdW-DF2 points that relax a cluster, with the search for lower states (first steps chosen on PET-MAD-S v1.6.0, corrected to them), in the DFT code (83 atoms): 24 s on one H100.", "r²SCAN+rVV10 single points of a cluster lifted off its slab, with the search for lower states, in the DFT code (3 atoms): 20 s on one H100."]}